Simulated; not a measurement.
{"formula": "La2CuScS5", "space_group": "Pnma", "property": "effective masses", "method": {"name": "r²SCAN without spin–orbit coupling or phonons, as the bare bands' conductivity masses, averaged over each edge's carriers at 300 K", "program": "The DFT code and BoltzTraP2 26.3.1"}, "notes": ["A carrier's mass is the harmonic mean over directions.", "The distance to the next band is the least at one k-point, among the states within 0.1 eV of the edge.", "A density-of-states mass gives the effective density of states at 300 K, and can lie under the conductivity mass where a band isn't parabolic.", "The remaining notes are on the crystal's structure and ground state.", "r²SCAN puts Cu's and Ag's filled d levels too high, so such a compound's gap is typically 0.6 to 1.1 eV too narrow, and can close."], "caution": "Some of these results are doubtful; see the notes after them.", "values": {"electron_mass_mₑ": 0.63, "electron_masses_by_direction_mₑ": {"along b": 0.49, "along c": 0.55, "along a": 1.1}, "electron_density_of_states_mass_mₑ": 0.67, "effective_density_of_conduction_states_at_300_K_per_cm3": 1.4e+19, "conduction_bottom_at": "Γ", "distance_to_the_next_conduction_band_eV": 0.27, "hole_mass_mₑ": 2.1, "hole_masses_by_direction_mₑ": {"along b": 1.1, "along c": 2.6, "along a": 4.9}, "hole_density_of_states_mass_mₑ": 1.8, "effective_density_of_valence_states_at_300_K_per_cm3": 5.9e+19, "valence_top_at": "Γ", "distance_to_the_next_valence_band_eV": 0.0}, "structure": {"cell": {"a": 11.513, "b": 3.917, "c": 16.993}, "sites": [["La", "4c", 0.0177, 0.25, 0.1784], ["La", "4c", 0.3669, 0.25, 0.0938], ["Cu", "4c", 0.4149, 0.25, 0.4995], ["Sc", "4c", 0.3057, 0.25, 0.8629], ["S", "4c", 0.0111, 0.25, 0.6943], ["S", "4c", 0.1038, 0.25, 0.9275], ["S", "4c", 0.117, 0.25, 0.4602], ["S", "4c", 0.2565, 0.25, 0.2764], ["S", "4c", 0.3169, 0.25, 0.615]], "relaxed_in": "r²SCAN", "starting_structure": "a guess, made by putting other elements into another crystal's structure, and relaxing or resizing it with learned potentials"}, "ground_state": {"method": "r²SCAN", "program": "dft", "energy_above_hull_meV_per_atom": 0, "magnetic_order": "none"}, "notes_on_the_results": {"notes": ["The gap of these bands, 0.72 eV, is well under HSE06's with spin–orbit coupling, 1.35, so their edges may be other states than the real ones, or have other shapes."], "on_the_method": {"known_error": "These bands' gap is far from HSE06's, which our tests don't cover, and a light band's mass can then be off by a factor of two or more."}}, "run_times": {"this_property": ["r²SCAN single point with band energies, 6 runs (36 atoms, 32 k-points): from 23 s (bands at 22 k-points) to 2.2 min (bands at 320 k-points) on 16 vCPUs (AMD EPYC), summing to 8.0 min.", "BoltzTraP2, band interpolation and Boltzmann transport (36 atoms, 8 bands, 299 irreducible k-points): 5 s on 4 vCPUs (Intel Xeon).", "Together these used 2.1 vCPU-hours."]}}